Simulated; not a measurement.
{"reaction": "Ni(dmap)2 + AlH3 → NiH(dmap) + AlH2(dmap)", "what": "Exchange of ligands in the gas: dmap on Ni changes places with H on the Al of AlH3.", "abbreviations": {"dmap": "1-dimethylamino-2-propoxide, C5H12NO"}, "about": "One reaction of two uncharged molecules in the gas. The first is a precursor for atomic layer or chemical vapour deposition, a fragment of one or the product of its earlier exchanges, and the other a co-reactant, etchant, by-product or radical that it may meet. Such reactions run where doses overlap, and are only analogues of those on a surface. The reaction was listed by rule, so the same pair may react faster in another way, and its molecules may never have been made. Each is taken as a monomer, though some, such as BH3 and many of Al's, dimerise. Formulas show which atoms are joined, and no multiple bonds.", "method": {"program": "PySCF 2.15.1, in Gaussian basis sets with density fitting. Elements beyond Kr have scalar-relativistic core potentials, and lighter ones no relativity.", "search": "The learned potential OrbMol-v2 searched each molecule's shapes, conformers and spins. It sought the path from random guesses with the bonds half made, and by drawing the free molecules together, and followed each saddle down on both sides. Isomers of one complex are taken to interconvert freely.", "structures": "The lowest few forms of each molecule and the lowest path's saddles were relaxed in ωB97X-D3(BJ), in def2-TZVP with def2-SVP on C and H. So were that path's intermediates, and the reactants' complex and the deepest one where the potential binds them by over 34 kJ/mol, in one whole spin. That functional also gave the harmonic vibrations (by finite differences), the dipoles, the Mayer bond orders and the Hirshfeld charges, whose free atoms are spherical, spin-restricted Hartree–Fock ones.", "energies": "Single points on those structures in def2-TZVPD, with no counterpoise correction. ωB97M-V is the main method, and each molecule has the spin that is lowest in it. Open shells are unrestricted, and so is a singlet saddle, pair's complex or molecule with a partly filled d shell, where ωB97X-D3(BJ) finds that lower. Those states were tested for stability only in that functional, from which the others start. The d⁰ molecules of Cr, Ru and Os were tested too, unless a doubt says otherwise, but are taken as open shells only where all four functionals prefer that by 8 kJ/mol or more, since exact exchange favours it. Other singlet molecules are restricted and untested. r²SCAN has no exact exchange, and usually puts barriers too low. Spin–orbit coupling is left out, but for the levels of free O, OH and halogen atoms, which are from separate first-order PBE0 runs in our DFT code.", "thermal_terms": "Ideal gases at 1 bar, of rigid rotors with unscaled harmonic vibrations, each in one conformer. The entropy of modes under about 100 cm⁻¹ is damped by Grimme's formula. All the methods share these terms.", "rates": "Transition-state theory from the free reactants over each saddle, with Eckart's tunnelling. That is in series with their meeting, as hard spheres 5 Å across, and with the products' parting, by detailed balance with such a meeting (or for a single product, with its falling apart at kT/h). They're forward rates, in the limit of high pressure, with any complex in a steady state. An error of 10 kJ/mol changes one eightfold at 300 °C. The shared entropies' error can be tenfold too, and isn't in the spread."}, "known_errors": ["Against measurements on small molecules, ωB97M-V missed three of our five marks. Its reaction enthalpies are off by 7 kJ/mol on average (8%) in 27 cases with no transition metal, which passed, and by 20 (24%) in 14 with one, which missed. Its 16 rates of abstraction are off threefold on average, which passed. Its 12 other rates are off twentyfold, and their changes between like cases by 106%, which missed. The worst are its only two of transition metals: Ti(NMe2)4 with NH3 is ten million times too slow, for no known reason, and Fe(CO)4 with H2, which changes spin, 20,000 times too fast. Its 20 activation energies are off by 7 kJ/mol (42%), which missed. In that order CCSD(T), which lacks that Ti case, is off by 6%, 16%, elevenfold, eightfold and 21%. Four more cases have no calculated rate. Nearly all the rates are of silanes and germanes, and none is of Mo, W, Ru, Rh or Ir, nor of an exchange between centres, a silylation, an addition to an oxo or a transfer of O.", "In 47 random cases with a rate, most of them small, a separate search from other random starts gave one over ten times higher in 1 (2%), by 300,000 times, and over ten times lower in 2.", "DFT refines only the potential's lowest saddle for a stage, unless that fails. "], "molecules": {"Ni(dmap)2": {"spin": "singlet", "other_spins_over_it_kJ_mol": {"triplet": {"ωB97M-V": 12.9, "PW6B95-D3(BJ)": 12.9, "PBE0-D3(BJ)": 5.3, "r²SCAN-D4": 21.1}}, "reacting_bonds": ["Ni–O 1.84 Å, order 0.71; summed over that group's 2 donor atoms, 1.19"], "charges_e": ["Ni +0.17"], "dipole_D": 0.41, "symmetry_number": 2}, "AlH3": {"spin": "singlet", "reacting_bonds": ["Al–H 1.59 Å, order 0.95"], "charges_e": ["Al +0.49"], "dipole_D": 0.0, "symmetry_number": 6}, "NiH(dmap)": {"spin": "triplet", "other_spins_over_it_kJ_mol": {"singlet, as one determinant that mixes spins (⟨S²⟩ is 0.59 in ωB97M-V), so the pure spin's gap can be twice this": {"ωB97M-V": 30.2, "PW6B95-D3(BJ)": 27.3, "PBE0-D3(BJ)": 32.2, "r²SCAN-D4": 31.1}}, "reacting_bonds": ["Ni–H 1.56 Å, order 0.95"], "charges_e": ["Ni +0.26"], "dipole_D": 4.65, "symmetry_number": 1}, "AlH2(dmap)": {"spin": "singlet", "reacting_bonds": ["Al–O 1.75 Å, order 0.97; summed over that group's 2 donor atoms, 1.46"], "charges_e": ["Al +0.37"], "dipole_D": 5.58, "symmetry_number": 1}}, "reaction_enthalpy_at_298_K_kJ_mol": {"ωB97M-V": -64.4, "PW6B95-D3(BJ)": -64.7, "PBE0-D3(BJ)": -73.0, "r²SCAN-D4": -54.3, "range": "18.7 kJ/mol, 29% of their mean size", "signs": "agree"}, "of_which_zero_point_kJ_mol": 2.6, "reaction_entropy_at_298_K_J_mol_K": 67.9, "ωB97M-V_reaction_free_energy_at_1_bar_kJ_mol": {"100 °C": -90.2, "200 °C": -97.7, "300 °C": -105.4, "400 °C": -113.1}, "paths": [{"whole_spin": "singlet", "tries": 280, "path": "The lowest that one search found. A lower one may exist.", "another_search": "Those tries were in two searches, of which the other gave a path that DFT didn't confirm whole.", "stages": [{"saddle_between": "the reactants' complex and the products' complex, by descents on the potential, whose saddle is like this one", "imaginary_mode_cm-1": "54i", "enthalpy_over_the_free_reactants_at_298_K_kJ_mol": {"ωB97M-V": -152.7, "PW6B95-D3(BJ)": -160.1, "PBE0-D3(BJ)": -161.6, "r²SCAN-D4": -150.4, "range": "11.2 kJ/mol, 7% of their mean size", "signs": "agree"}, "of_which_zero_point_kJ_mol": 9.5, "entropy_at_298_K_J_mol_K": -162.0, "parting": ["Ni–O 1.99 Å, order 0.38; summed over that group's 2 donor atoms, 0.72", "Al–H 1.69 Å, order 0.63"], "forming": ["Ni–H 1.76 Å, order 0.37", "Al–O 1.83 Å, order 0.67"], "other_bonds_between_the_two": ["Ni–Al 2.60 Å, order 0.25"], "charge_on_the_first_reactants_atoms_e": 0.18, "spin_on_them": 0.08, "structure_Å": "Ni 0.00 0.00 0.00; C -0.54 -0.21 -4.14; H -0.22 0.45 -4.96; H -1.62 -0.06 -3.96; H -0.38 -1.25 -4.45; C 0.25 0.08 -2.87; H 1.32 -0.10 -3.07; O -0.18 -0.78 -1.82; C 0.07 1.52 -2.40; H -1.01 1.74 -2.35; H 0.53 2.23 -3.11; N 0.61 1.71 -1.04; C 2.08 1.69 -1.02; H 2.42 1.78 0.02; H 2.46 0.75 -1.43; H 2.50 2.53 -1.61; C 0.12 2.95 -0.44; H -0.98 2.95 -0.44; H 0.45 2.98 0.61; H 0.48 3.84 -0.99; C -0.59 1.10 3.86; H -0.94 2.12 3.64; H 0.43 1.16 4.26; H -1.24 0.66 4.64; C -0.60 0.26 2.59; H -0.28 -0.78 2.86; O 0.25 0.81 1.63; C -2.01 0.17 1.99; H -2.34 1.20 1.78; H -2.75 -0.30 2.67; N -1.95 -0.55 0.70; C -2.05 -2.00 0.90; H -1.27 -2.34 1.59; H -3.05 -2.27 1.30; H -1.90 -2.52 -0.06; C -2.98 -0.10 -0.24; H -4.00 -0.31 0.14; H -2.88 0.98 -0.41; H -2.84 -0.62 -1.20; Al 0.87 -2.14 -1.19; H 0.13 -3.55 -1.23; H 0.84 -1.50 0.38; H 2.32 -2.00 -1.86"}], "lowest_complexes_found": [{"what": "the products' complex", "enthalpy_over_the_free_reactants_at_298_K_kJ_mol": {"ωB97M-V": -289.2, "PW6B95-D3(BJ)": -288.4, "PBE0-D3(BJ)": -287.6, "r²SCAN-D4": -297.0, "range": "9.4 kJ/mol, 3% of their mean size", "signs": "agree"}, "entropy_at_298_K_J_mol_K": -158.8, "parting": ["Ni–O 3.47 Å, order 0.00", "Al–H 3.56 Å, order 0.00"], "forming": ["Ni–H 1.47 Å, order 1.00", "Al–O 1.77 Å, order 0.93; summed over that group's 2 donor atoms, 1.34"], "other_bonds_between_the_two": ["Ni–Al 2.47 Å, order 0.31", "Ni–H 1.51 Å, order 0.60", "O–Al 1.84 Å, order 0.65"], "charge_on_the_first_reactants_atoms_e": 0.05}, {"what": "the reactants' complex", "enthalpy_over_the_free_reactants_at_298_K_kJ_mol": {"ωB97M-V": -167.2, "PW6B95-D3(BJ)": -174.7, "PBE0-D3(BJ)": -172.4, "r²SCAN-D4": -163.7, "range": "11.0 kJ/mol, 6% of their mean size", "signs": "agree"}, "entropy_at_298_K_J_mol_K": -154.4, "parting": ["Ni–O 1.97 Å, order 0.43; summed over that group's 2 donor atoms, 0.87", "Al–H 1.65 Å, order 0.78"], "forming": ["Ni–H 2.08 Å, order 0.21", "Al–O 1.85 Å, order 0.62"], "other_bonds_between_the_two": ["Ni–Al 2.76 Å, order 0.15"], "charge_on_the_first_reactants_atoms_e": 0.28, "spin_on_them": -0.01}, {"what": "an intermediate with both the old and the new bonds, off the path that was found", "enthalpy_over_the_free_reactants_at_298_K_kJ_mol": {"ωB97M-V": -164.8, "PW6B95-D3(BJ)": -170.2, "PBE0-D3(BJ)": -169.3, "r²SCAN-D4": -174.8, "range": "10.0 kJ/mol, 6% of their mean size", "signs": "agree"}, "entropy_at_298_K_J_mol_K": -163.5, "parting": ["Ni–N 1.99 Å, order 0.48", "Al–H 1.74 Å, order 0.39"], "forming": ["Ni–H 1.53 Å, order 0.62", "Al–O 1.74 Å, order 0.99"], "other_bonds_between_the_two": ["Ni–Al 2.77 Å, order 0.23"], "charge_on_the_first_reactants_atoms_e": 0.15}]}, {"whole_spin": "triplet", "tries": 81, "path": "The lowest found. A lower one may exist.", "stages": [{"no_barrier": "On the potential the free reactants can fall together into an intermediate with both the old and the new bonds with no barrier. ωB97X-D3(BJ) single points at 23 places on that approach, from -13 to -230 kJ/mol over those molecules in their lowest spins, show none over 4 kJ/mol, though one between two of them wouldn't show, and that functional and basis tend to bind more than ωB97M-V does."}, {"no_barrier": "On the potential the free products can fall together into an intermediate with both the old and the new bonds with no barrier. ωB97X-D3(BJ) single points at 21 places on that approach, from +9 to -138 kJ/mol over those molecules in their lowest spins, show none over 4 kJ/mol, though one between two of them wouldn't show, and that functional and basis tend to bind more than ωB97M-V does."}]}], "rates": {"whole_spin": "triplet", "no_saddle": "The methods enter only by the reaction's free energy, so their agreement says nothing of the rate's error.", "°C": [100, 200, 300, 400], "log10_rate_constant_cm3_per_molecule_and_s": {"hard spheres": [-9.4, -9.3, -9.3, -9.2]}, "ωB97M-V_log10_chance_per_collision": [0.0, 0.0, 0.0, 0.0], "ωB97M-V_limited_at_300_°C_by": "the reactants' meeting, so this is only a ceiling, and the need to line up can make the real rate far lower"}, "doubts": ["Some of these results are doubtful; see the notes after them."], "notes_on_the_results": {"doubts": ["The singlet saddle mixes spins (⟨S²⟩ is 0.64 in ωB97M-V, for 0), so one determinant describes it poorly, and nothing was projected out.", "A complex mixes spins (⟨S²⟩ is 0.54 in ωB97M-V, for 0), so one determinant describes it poorly, and nothing was projected out.", "The rate is the triplet path's, which the reactants in their lowest spins can reach only by a change of spin. That crossing wasn't calculated, and can make it far slower.", "At 100 °C and 1 bar a complex's free energy in ωB97M-V is 139 kJ/mol under both the free reactants' and the products'. So once collisions have cooled it the pair can be held there, and the products may come far more slowly than this rate, which counts only free reactants."]}, "run_times": ["search over shapes, conformers and spins, with the learned potential OrbMol-v2 (39 atoms): 266 s on 16 vCPUs (AMD EPYC).", "ωB97X-D3(BJ) relaxations and vibrations, and single points in four functionals, in PySCF (39 atoms): 8,293 s on 32 vCPUs (AMD EPYC).", "search over shapes, conformers and spins, with the learned potential OrbMol-v2, 3 runs (4 to 22 atoms): 13 to 112 s each on 4 vCPUs (AMD EPYC, Intel Xeon).", "ωB97X-D3(BJ) relaxations and vibrations, and single points in four functionals, in PySCF (4 atoms): 15 s on 4 vCPUs (AMD EPYC).", "ωB97X-D3(BJ) relaxations and vibrations, and single points in four functionals, in PySCF, 2 runs (21 to 22 atoms): 1,088 to 4,533 s each on 8 vCPUs (AMD EPYC).", "search for a reaction's path, with the learned potential OrbMol-v2, 2 runs (43 atoms): 1,508 to 2,096 s each on 16 vCPUs (Intel Xeon).", "ωB97X-D3(BJ) saddle search and vibrations, and single points in four functionals, in PySCF, 2 runs (43 atoms): 16,863 to 34,192 s each on 32 vCPUs (AMD EPYC, Intel Xeon).", "a saddle search in PySCF, with no result as it passed its time limit: 60,004 s on 32 vCPUs (AMD EPYC).", "ωB97X-D3(BJ) saddle search and vibrations, and single points in four functionals, in PySCF (43 atoms): 33,322 s on 60 vCPUs (AMD EPYC).", "ωB97X-D3(BJ) relaxation of a complex, its vibrations, and single points in four functionals, in PySCF, 5 runs (43 atoms): 7,148 to 28,185 s each on 32 vCPUs (AMD EPYC).", "search for a reaction's path, with the learned potential OrbMol-v2 (43 atoms): 2,866 s on 32 vCPUs (AMD EPYC).", "ωB97X-D3(BJ) single points along a path, in PySCF, 2 runs (43 atoms): 6,459 to 7,820 s each on 32 vCPUs (AMD EPYC, Intel Xeon)."]}